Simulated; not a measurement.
{"property": "segregation of a dopant, solute or vacancy to a planar fault", "host": "Pt", "host_structure": "fcc", "fault": "intrinsic stacking fault on (1 1 1)", "guest": "interstitial B", "series": ["Interstitials at the intrinsic stacking fault on (1 1 1) in fcc Pt"], "definition": "A segregation energy is that of the cell with the guest at a site, less that with it at the reference, 11.4 Å from the fault's middle. A negative one means that the fault binds the guest.", "method": "r²SCAN, with plane waves and PAW, in a fixed periodic cell of 132 sites, in which the faults lie 25 Å apart and the guest 9.7 Å from its images. The learned potential PET-MAD, which knows no charge, relaxed 11 starts, in the empty spheres near the fault and far from it. r²SCAN relaxed every atom from 5 starts, among them the potential's lowest forms, keeping each start's symmetry. The plane waves faded out smoothly about a cutoff of 570 eV, with Gaussian smearing of 0.2 eV, and energies are taken to zero width. It was relaxed on 4×4×1 k-points, and its energy is on 7×7×2. The DFT code's search for lower electronic states ran on each final structure, on the coarser mesh, and included magnetic ones. PBEsol and RPBE repeated the main sites as single points on r²SCAN's structures, at 330 and 330 eV. The structures were scaled by 0.994 for PBEsol and 1.013 for RPBE, which brings the pure host to that functional's own volume. There is no spin–orbit coupling, and no vibration or temperature. Neighbours are listed out to 3.40 Å, or to 1.22 times the nearest one's distance if that is more.", "known_errors": "These segregation energies haven't been checked against measurements. Wider or longer cells, or denser k-meshes, moved the energies of ten substitutional solutes in nonmagnetic elemental metals by 0.005 eV (5%) on average, and at most by 0.02. Larger cells weren't tried in compounds. A search with three times the starts and no symmetry changed one of 13 cases drawn at random, none of them an interstitial, by over 0.01 eV. That was Ni in TiN, by 0.06, which can leave its site in several directions. A metal's expansion is an estimate, corrected by the finer mesh's stress and a guessed stiffness, and can differ by 0.05 Å from its relaxed structure's.", "segregation_energy_on_the_lowest_site_found_in_the_fault's_own_layers_eV": {"r2SCAN": -0.302, "PBEsol": -0.257, "RPBE": -0.223}, "agreement": "The methods agree on the sign. They span 0.079, or 30% of their mean size.", "sites": [{"height_ang": 0.0, "segregation_energy_eV": {"r2SCAN": -0.302, "PBEsol": -0.257, "RPBE": -0.223}, "r2SCAN": {"neighbours_ang": "6 Pt at 2.090", "bader_charge_e": 0.57, "segregation_on_the_coarser_mesh_eV": -0.26}}, {"height_ang": -0.52, "segregation_energy_eV": {"r2SCAN": 0.446}, "r2SCAN": {"neighbours_ang": "1 Pt at 1.962, 3 Pt at 1.988, 1 Pt at 2.960, 3 Pt at 3.229, 4 Pt at 3.250, 2 Pt at 3.255", "bader_charge_e": 1.17, "segregation_on_the_coarser_mesh_eV": 0.475}}, {"height_ang": -2.29, "segregation_energy_eV": {"r2SCAN": -0.203}, "r2SCAN": {"neighbours_ang": "3 Pt at 2.080, 3 Pt at 2.087", "bader_charge_e": 0.62, "segregation_on_the_coarser_mesh_eV": -0.175}}, {"height_ang": -4.58, "segregation_energy_eV": {"r2SCAN": -0.015}, "r2SCAN": {"neighbours_ang": "3 Pt at 2.071, 3 Pt at 2.079", "bader_charge_e": 0.66, "segregation_on_the_coarser_mesh_eV": 0.006}}, {"height_ang": -11.42, "role": "the reference", "stands_at_eV": 0.0, "r2SCAN": {"neighbours_ang": "6 Pt at 2.076", "bader_charge_e": 0.66}}], "relaxation_volume_at_the_reference_from_the_cell's_pressure_r2SCAN_ang3": 9.2, "clean_fault_r2SCAN": {"energy_mJ_per_m2": 336, "expansion_along_the_normal_ang": 0.08, "volume_for_each_site_ang3": 15.36}, "perfect_crystal_r2SCAN": {"space_group": "Fm-3m (225)", "unstrained_cell_to_which_the_indices_refer": {"a_ang": 3.942, "b_ang": 3.942, "c_ang": 3.942, "alpha": 90.0, "beta": 90.0, "gamma": 90.0}, "bulk_modulus_at_fixed_shape_and_sites_GPa": 271}, "structures_r2SCAN": {"about": "The atoms are those nearest the guest, in Å from it, with z along the fault's normal.", "cell_ang": [[8.361, -4.827, 0.0], [0.0, 9.655, 0.0], [0.0, 0.0, 25.116]], "at_a_height_of_0.0_ang": ["B 0.000 0.000 0.000", "Pt 1.465 0.846 -1.226", "Pt -1.465 -0.846 1.226", "Pt 0.000 -1.692 -1.226", "Pt 1.465 -0.846 1.226", "Pt -1.465 0.846 -1.226", "Pt 0.000 1.692 1.226", "Pt 2.808 1.621 1.181", "Pt -2.808 -1.621 -1.181", "Pt 0.000 -3.242 1.181", "Pt 2.808 -1.621 -1.181", "Pt -2.808 1.621 1.181", "Pt 0.000 3.242 -1.181", "Pt 1.393 0.804 3.501", "Pt -1.393 -0.804 -3.501", "Pt 1.393 -0.804 -3.501", "Pt 0.000 -1.609 3.501", "Pt 0.000 1.609 -3.501", "Pt -1.393 0.804 3.501", "Pt 1.401 -4.035 -1.174", "Pt 2.794 -3.231 1.174", "Pt -2.794 3.231 -1.174", "Pt -1.401 4.035 1.174", "Pt 2.811 1.623 -3.508", "Pt -2.811 -1.623 3.508", "Pt 0.000 -3.246 -3.508", "Pt 2.811 -1.623 3.508", "Pt -2.811 1.623 -3.508", "Pt 0.000 3.246 3.508"], "at_the_reference": ["B 0.000 0.000 0.000", "Pt -1.462 -0.844 -1.209", "Pt 1.461 0.844 1.210", "Pt 0.000 1.688 -1.209", "Pt 1.462 -0.844 -1.209", "Pt 0.000 -1.687 1.210", "Pt -1.461 0.844 1.210", "Pt 2.804 1.619 -1.154", "Pt 0.000 -3.238 -1.154", "Pt -2.804 1.619 -1.154", "Pt -2.805 -1.619 1.155", "Pt 2.805 -1.619 1.155", "Pt 0.000 3.239 1.155", "Pt 0.000 0.000 -3.466", "Pt 0.000 0.000 3.469", "Pt -1.402 4.035 -1.145", "Pt 1.402 -4.035 1.146", "Pt 2.794 -3.231 -1.145", "Pt -2.793 3.231 1.146", "Pt 1.410 2.417 -3.453", "Pt 2.798 0.013 -3.453", "Pt -1.388 -2.430 -3.453", "Pt 1.388 -2.430 -3.453", "Pt -2.798 0.013 -3.453", "Pt -1.410 2.417 -3.453", "Pt 1.388 2.430 3.456", "Pt 2.798 -0.013 3.456", "Pt -1.411 -2.417 3.456", "Pt 1.411 -2.417 3.456", "Pt -2.798 -0.013 3.456"]}, "run_times": ["r²SCAN relaxation of the perfect crystal, in the DFT code (1 atoms): 16 s on 8 vCPUs (AMD EPYC).", "r²SCAN relaxation of a fault, with single points of it and of the perfect crystal, in the DFT code (11 atoms): 445 s on 16 vCPUs (AMD EPYC).", "a search of a guest's sites and forms on the learned potential PET-MAD (132 atoms): 57 s on 16 vCPUs (AMD EPYC).", "r²SCAN runs of the wide cell without a guest, in the DFT code, 2 runs (132 atoms): 67 to 540 s each on 16 vCPUs (AMD EPYC).", "r²SCAN relaxation and single point of a guest at one site, in the DFT code, 5 runs (133 atoms): 2,369 to 4,120 s each on 16 vCPUs (AMD EPYC 9755, Intel Xeon, Intel Xeon 6975P-C).", "PBEsol search for the perfect crystal's volume, in the DFT code (1 atoms): 5 s on 8 vCPUs (AMD EPYC).", "PBEsol single points on r²SCAN's structures, in the DFT code, 2 runs (133 atoms): 375 to 745 s each on 16 vCPUs (Intel Xeon 6975P-C).", "RPBE search for the perfect crystal's volume, in the DFT code (1 atoms): 5 s on 8 vCPUs (AMD EPYC).", "RPBE single points on r²SCAN's structures, in the DFT code, 2 runs (133 atoms): 382 to 802 s each on 16 vCPUs (AMD EPYC 9755, Intel Xeon 6975P-C)."]}